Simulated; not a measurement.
{"reaction": "Ti(CH3)F3 + Al(CH3)3 → Ti(CH3)2F2 + Al(CH3)2F", "what": "Exchange of ligands in the gas: F on Ti changes places with CH3 on the Al of Al(CH3)3.", "about": "One reaction of two uncharged molecules in the gas. The first is a precursor for atomic layer or chemical vapour deposition, a fragment of one or the product of its earlier exchanges, and the other a co-reactant, etchant, by-product or radical that it may meet. Such reactions run where doses overlap, and are only analogues of those on a surface. The reaction was listed by rule, so the same pair may react faster in another way, and its molecules may never have been made. Each is taken as a monomer, though some, such as BH3 and many of Al's, dimerise. Formulas show which atoms are joined, and no multiple bonds.", "method": {"program": "PySCF 2.15.1, in Gaussian basis sets with density fitting. Elements beyond Kr have scalar-relativistic core potentials, and lighter ones no relativity.", "search": "The learned potential OrbMol-v2 searched each molecule's shapes, conformers and spins. It sought the path from random guesses with the bonds half made, and by drawing the free molecules together, and followed each saddle down on both sides. Isomers of one complex are taken to interconvert freely.", "structures": "The lowest few forms of each molecule and the lowest path's saddles were relaxed in ωB97X-D3(BJ), in def2-TZVP with def2-SVP on C and H. So were that path's intermediates, and the reactants' complex and the deepest one where the potential binds them by over 34 kJ/mol, in one whole spin. That functional also gave the harmonic vibrations (by finite differences), the dipoles, the Mayer bond orders and the Hirshfeld charges, whose free atoms are spherical, spin-restricted Hartree–Fock ones.", "energies": "Single points on those structures in def2-TZVPD, with no counterpoise correction. ωB97M-V is the main method, and each molecule has the spin that is lowest in it. Open shells are unrestricted, and so is a singlet saddle, pair's complex or molecule with a partly filled d shell, where ωB97X-D3(BJ) finds that lower. Those states were tested for stability only in that functional, from which the others start. The d⁰ molecules of Cr, Ru and Os were tested too, unless a doubt says otherwise, but are taken as open shells only where all four functionals prefer that by 8 kJ/mol or more, since exact exchange favours it. Other singlet molecules are restricted and untested. r²SCAN has no exact exchange, and usually puts barriers too low. Spin–orbit coupling is left out, but for the levels of free O, OH and halogen atoms, which are from separate first-order PBE0 runs in our DFT code.", "CCSD(T)": "On restricted Hartree–Fock orbitals with a frozen core, in def2-TZVPP, plus MP2's change on going to def2-QZVPP. It isn't extrapolated to a complete basis. Transition metals' outer s and p shells, and the d shells of Ga to Br and In to I, are correlated in these valence bases with no counterpoise correction, which overbinds their saddles and complexes (by up to 26 kJ/mol, or 39%, in a few tests in MP2).", "thermal_terms": "Ideal gases at 1 bar, of rigid rotors with unscaled harmonic vibrations, each in one conformer. The entropy of modes under about 100 cm⁻¹ is damped by Grimme's formula. All the methods share these terms.", "rates": "Transition-state theory from the free reactants over each saddle, with Eckart's tunnelling. That is in series with their meeting, as hard spheres 5 Å across, and with the products' parting, by detailed balance with such a meeting (or for a single product, with its falling apart at kT/h). They're forward rates, in the limit of high pressure, with any complex in a steady state. An error of 10 kJ/mol changes one eightfold at 300 °C. The shared entropies' error can be tenfold too, and isn't in the spread."}, "known_errors": ["Against measurements on small molecules, ωB97M-V missed three of our five marks. Its reaction enthalpies are off by 7 kJ/mol on average (8%) in 27 cases with no transition metal, which passed, and by 20 (24%) in 14 with one, which missed. Its 16 rates of abstraction are off threefold on average, which passed. Its 12 other rates are off twentyfold, and their changes between like cases by 106%, which missed. The worst are its only two of transition metals: Ti(NMe2)4 with NH3 is ten million times too slow, for no known reason, and Fe(CO)4 with H2, which changes spin, 20,000 times too fast. Its 20 activation energies are off by 7 kJ/mol (42%), which missed. In that order CCSD(T), which lacks that Ti case, is off by 6%, 16%, elevenfold, eightfold and 21%. Four more cases have no calculated rate. Nearly all the rates are of silanes and germanes, and none is of Mo, W, Ru, Rh or Ir, nor of an exchange between centres, a silylation, an addition to an oxo or a transfer of O.", "In 47 random cases with a rate, most of them small, a separate search from other random starts gave one over ten times higher in 1 (2%), by 300,000 times, and over ten times lower in 2.", "DFT refines only the potential's lowest saddle for a stage, unless that fails. "], "molecules": {"Ti(CH3)F3": {"spin": "singlet", "reacting_bonds": ["Ti–F 1.75 Å, order 0.96"], "dipole_D": 1.6, "symmetry_number": 3}, "Al(CH3)3": {"spin": "singlet", "reacting_bonds": ["Al–C 1.96 Å, order 1.05"], "dipole_D": 0.01, "symmetry_number": 6}, "Ti(CH3)2F2": {"spin": "singlet", "reacting_bonds": ["Ti–C 2.04 Å, order 1.12"], "dipole_D": 1.77, "symmetry_number": 2}, "Al(CH3)2F": {"spin": "singlet", "reacting_bonds": ["Al–F 1.67 Å, order 1.06"], "charges_e": ["Al +0.65"], "dipole_D": 1.97, "symmetry_number": 2}}, "reaction_enthalpy_at_298_K_kJ_mol": {"ωB97M-V": 5.0, "PW6B95-D3(BJ)": 4.8, "PBE0-D3(BJ)": 9.5, "r²SCAN-D4": 11.9, "CCSD(T)": 0.4, "range": "11.5 kJ/mol, of values near zero", "signs": "too near zero to tell"}, "of_which_zero_point_kJ_mol": -1.7, "reaction_entropy_at_298_K_J_mol_K": 16.6, "ωB97M-V_reaction_free_energy_at_1_bar_kJ_mol": {"100 °C": -1.2, "200 °C": -3.1, "300 °C": -4.9, "400 °C": -6.8}, "paths": [{"whole_spin": "singlet", "tries": 64, "path": "The lowest found. A lower one may exist.", "stages": [{"no_barrier": "On the potential the free reactants can fall together into the products' complex with no barrier. ωB97X-D3(BJ) single points at 18 places on that approach, from +3 to -88 kJ/mol over those molecules in their lowest spins, show none over 4 kJ/mol, though one between two of them wouldn't show, and that functional and basis tend to bind more than ωB97M-V does."}], "lowest_complexes_found": [{"what": "the products' complex", "enthalpy_over_the_free_reactants_at_298_K_kJ_mol": {"ωB97M-V": -119.0, "PW6B95-D3(BJ)": -119.6, "PBE0-D3(BJ)": -108.3, "r²SCAN-D4": -114.7, "range": "11.3 kJ/mol, 10% of their mean size", "signs": "agree"}, "entropy_at_298_K_J_mol_K": -168.2, "parting": ["Ti–F 2.04 Å, order 0.38", "Al–C 4.13 Å, order 0.00"], "forming": ["Ti–C 2.04 Å, order 1.19", "Al–F 1.81 Å, order 0.59"], "other_bonds_between_the_two": ["F–Al 1.83 Å, order 0.56"], "charge_on_the_first_reactants_atoms_e": -0.08}]}], "rates": {"no_saddle": "The methods enter only by the reaction's free energy, so their agreement says nothing of the rate's error.", "°C": [100, 200, 300, 400], "log10_rate_constant_cm3_per_molecule_and_s": {"ωB97M-V": [-9.7, -9.6, -9.5, -9.5], "PW6B95-D3(BJ)": [-9.7, -9.6, -9.5, -9.5], "PBE0-D3(BJ)": [-10.1, -9.8, -9.7, -9.6], "r²SCAN-D4": [-10.3, -10.0, -9.8, -9.7], "CCSD(T)": [-9.5, -9.5, -9.4, -9.4], "range": [0.8, 0.5, 0.4, 0.3]}, "ωB97M-V_log10_chance_per_collision": [-0.2, -0.2, -0.1, -0.1], "ωB97M-V_limited_at_300_°C_by": "the reactants' meeting, so this is only a ceiling, and the need to line up can make the real rate far lower"}, "run_times": ["search over shapes, conformers and spins, with the learned potential OrbMol-v2, 4 runs (8 to 13 atoms): 18 to 26 s each on 4 vCPUs (AMD EPYC).", "ωB97X-D3(BJ) relaxations and vibrations, and single points in four functionals, in PySCF, 2 runs (8 to 11 atoms): 172 to 294 s each on 8 vCPUs (AMD EPYC).", "ωB97X-D3(BJ) relaxations and vibrations, and single points in four functionals, in PySCF, 2 runs (10 to 13 atoms): 127 to 320 s each on 4 vCPUs (AMD EPYC).", "search for a reaction's path, with the learned potential OrbMol-v2 (21 atoms): 603 s on 16 vCPUs (AMD EPYC).", "ωB97X-D3(BJ) single points along a path, in PySCF (21 atoms): 497 s on 8 vCPUs (AMD EPYC).", "ωB97X-D3(BJ) relaxation of a complex, its vibrations, and single points in four functionals, in PySCF, 2 runs (21 atoms): 1,695 to 2,091 s each on 8 vCPUs (AMD EPYC).", "CCSD(T) in a triple-zeta basis, and MP2 in that and a quadruple-zeta one, in PySCF, 3 runs (8 to 13 atoms): 176 to 410 s each on 8 vCPUs (AMD EPYC).", "CCSD(T) in a triple-zeta basis, and MP2 in that and a quadruple-zeta one, in PySCF (11 atoms): 597 s on 16 vCPUs (AMD EPYC)."]}